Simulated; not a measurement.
{"what": "One Ar atom of 50 eV hits bare TiN(100), along the normal, as an ion from a plasma would", "aimed_at": "a point 0.1 Å from the middle of the widest gap between the top atoms", "series": "Other records change one of the energy, the projectile, the angle, the aim and the surface.", "method": "Born–Oppenheimer dynamics on r²SCAN forces from plane-wave PAW DFT in VASP, at a cutoff of 400 eV, with the PAW files Ti_sv_GW, N_GW_new and Ar_GW, the Γ point, Gaussian smearing of 0.2 eV and no dipole correction. Our script moved the atoms by velocity Verlet, with a varying time step. The slab was relaxed in r²SCAN, to forces of 0.03 eV/Å, and starts at rest, with no thermal or zero-point motion. The Ar arrives as a neutral atom with 50 eV far from the surface, and stands for an ion that has been neutralised on its way in. The atoms at the slab's back are on weak springs, with friction and a mass of at least 16 daltons, so that they take up the shock as a deep solid would. Atoms over 5.3 Å to the side of the first contact have a weaker friction, which takes up what would have spread sideways, unless the projectile has touched them or they're off their sites. Spin-polarised states are tried as atoms come loose, but only for H and for those with two or more unpaired electrons when free, and not always for fast ones, which can be taken out from 1 Å beyond a bond's length. If a trial's state is lower, and the atom or group that gains the moment is loose, that gets the difference back as motion, having been pulled back by too high a state. Otherwise the difference is lost. Whatever comes clear of the slab is taken out of the cell, and its energy is corrected for the rest of its way by calculating it and the slab apart. The run ends 60 fs after the last atom had 1 eV or was on its way out, or at a limit of time or steps. It goes on for up to 510 fs after the hardest collision while a halogen, or a projectile heavier than He, is driven in and most of the energy is potential, since it may then rebound. If a bond has changed, an atom other than H is over 2 Å from its place, or the slab has gained or lost an atom, it's then relaxed with its back held, which is a sudden quench.", "surface": "The slab was cut from the bulk crystal, with 4 atomic layers. The lowest 2 are held at the bulk's places. For this impact it was repeated sideways, to 2.5 times the area and thickened by 2.1 Å of its crystal. The cell is Ti₁₀₀N₁₀₀, over 178 Å², and 8.5 Å thick. Here only 40 atoms count as its back, and the rest are free.", "known_errors": "This is one trajectory, and no yield or mean. The first collision changes smoothly with the aim and the energy, but what leaves and what damage stays can change wholly with a shift of a few tenths of an Å, as a real surface's vibrations would bring. The surface is undamaged, where one under a plasma is soon disordered. The electrons stay in their ground state, so an ion's neutralisation energy and any heating of the electrons are left out. Along the part of its path that lies no more than 1 Å outside the slab, Lindhard and Scharff's formula puts the projectile's loss to them at 2.0 eV (4% of its energy), which is only a rough guide for so slow an atom. The usual cells' sizes and frictions were tested with the learned potential NEP89 and a ZBL repulsion, on 780 impacts of Ar at 25 to 75 eV on 13 surfaces, against cells of about 800 to 1,500 atoms, which for the amorphous ones were wider but no deeper. The projectile's fate was the same in 97%, and the energy that it kept differed by a mean 0.4% of the impact's. Where either cell lost an atom off its top, both lost as many in about 70%. The counts of broken bonds differed by 28% of their mean. This sort of impact hasn't been checked against measurements.", "depths": "Depths count down from the host's top, which is the highest atom of its own elements in the slab at rest, outside any loose molecule, and are negative above that. Bonds are judged by distance.", "first_atoms_near_the_line_of_flight_in_r²SCAN": [{"atom": "N", "depth_Å": 0.0, "off_the_line_by_Å": 1.4, "bonded_to": "5 Ti", "its_shortest_bond_Å": 2.12, "Bader_charge_e": -1.77}, {"atom": "N", "depth_Å": 0.0, "off_the_line_by_Å": 1.58, "bonded_to": "5 Ti", "its_shortest_bond_Å": 2.12, "Bader_charge_e": -1.77}, {"atom": "Ti", "depth_Å": 0.18, "off_the_line_by_Å": 1.45, "bonded_to": "5 N", "its_shortest_bond_Å": 1.99, "Bader_charge_e": 1.83}, {"atom": "Ti", "depth_Å": 0.18, "off_the_line_by_Å": 1.54, "bonded_to": "5 N", "its_shortest_bond_Å": 1.99, "Bader_charge_e": 1.83}], "outcome_in_r²SCAN": "The Ar is reflected, and keeps 8.00 eV (16.0% of its energy). Nothing else leaves within 475 fs. No bond is left broken or new.", "the_trajectory_in_r²SCAN": {"fs": 475, "steps": 215, "the_projectile's_greatest_depth_Å": 1.17, "its_closest_approaches_Å": {"N": 1.75, "Ti": 1.65}, "what_came_clear": [{"what": "Ar", "through": "the top", "clear_after_fs": 192, "kinetic_energy_far_away_eV": 8.0, "degrees_from_the_normal": 6, "turned_by_degrees": 174, "cost_of_the_rest_of_its_way_when_taken_out_eV": 0.02}], "greatest_kinetic_energy_of_one_of_the_slab's_atoms_eV": {"Ti": {"in_the_trajectory": 7.82, "from_a_head-on_collision_of_two_free_atoms": 49.59}, "N": {"in_the_trajectory": 3.75, "from_a_head-on_collision_of_two_free_atoms": 38.44}}, "where_the_energy_is_at_the_end_eV": {"the_motion_of_all_that_left": 8.0, "the_motion_of_all_that_stayed": 9.01, "potential_energy": 10.05, "taken_up_by_friction": 22.12, "lost_by_the_total's_error": 0.81}, "some_steps": {"columns": ["fs", "the projectile's depth, Å", "its kinetic energy, eV", "its nearest atom, Å", "the slab's kinetic energy, eV", "the potential energy, eV"], "rows": [[0.8, -3.82, 50.03, "N 4.07", 0.0, -0.03], [5.0, -3.17, 49.99, "N 3.47", 0.0, -0.03], [9.2, -2.52, 49.72, "N 2.89", 0.0, 0.25], [13.4, -1.87, 47.89, "N 2.35", 0.02, 2.04], [17.8, -1.23, 40.61, "N 1.92", 0.51, 8.84], [22.8, -0.59, 25.15, "Ti 1.69", 4.01, 20.83], [29.7, 0.03, 11.76, "Ti 1.72", 15.73, 22.42], [94.5, 0.28, 2.49, "N 2.69", 10.99, 34.6], [137.8, -1.58, 6.54, "N 2.62", 16.2, 21.99], [159.8, -2.87, 7.86, "N 2.90", 19.41, 15.44], [190.6, -4.78, 8.02, "N 4.50", 18.99, 14.02], [232.2, null, null, null, 15.15, 15.64], [438.8, null, null, null, 9.38, 11.2]]}}, "the_hardest_collision": {"about": "The step with the greatest force on the projectile, before anything had left. Its potential energy counts from the slab at rest and the projectile far away, and is a single point in each method on r²SCAN's structures. ", "fs": 22.8, "depth_Å": -0.59, "nearest_atom": "Ti", "distance_Å": 1.69, "r²SCAN_force_eV_per_Å": 27.5, "the_projectile's_kinetic_energy_eV": 25.15, "potential_energy_eV": {"r²SCAN": 20.83, "r²SCAN+rVV10": 20.61, "PBEsol": 19.34, "RPBE": 21.39}, "the_methods'_spread": "2.05 eV, which is 4% of the impact's energy"}, "starting_structure": {"about": "36 atoms at and beneath the first contact, relaxed in r²SCAN. All places are in Cartesian Å, with x and y from the aim, and z from the host's top. The line of flight crosses x = y = 0 at z = -0.18.", "cell": [[12.673, 4.224, 0.0], [-4.224, 12.673, 0.0], [0.0, 0.0, 22.5]], "atoms": ["N 0.96 1.02 0.00", "N -1.15 -1.09 0.00", "N 3.07 -1.09 0.00", "N -1.15 3.13 0.00", "N 0.96 -3.20 0.00", "N -3.26 1.02 0.00", "N 3.07 3.13 0.00", "N -3.26 -3.20 0.00", "Ti 0.96 -1.09 -0.18", "Ti -1.15 1.02 -0.18", "Ti 3.07 1.02 -0.18", "Ti 0.96 3.13 -0.18", "Ti -1.15 -3.20 -0.18", "Ti -3.26 -1.09 -0.18", "Ti 3.07 -3.20 -0.18", "Ti -3.26 3.13 -0.18", "N 0.96 -1.09 -2.16", "N -1.15 1.02 -2.16", "N 3.07 1.02 -2.16", "N 0.96 3.13 -2.16", "N -1.15 -3.20 -2.16", "N -3.26 -1.09 -2.16", "N 3.07 -3.20 -2.16", "N -3.26 3.13 -2.16", "Ti 0.96 1.02 -2.18", "Ti -1.15 -1.09 -2.18", "Ti 3.07 -1.09 -2.18", "Ti -1.15 3.13 -2.18", "Ti 0.96 -3.20 -2.18", "Ti -3.26 1.02 -2.18", "Ti 3.07 3.13 -2.18", "Ti -3.26 -3.20 -2.18", "Ti 0.96 -1.09 -4.26", "Ti -1.15 1.02 -4.26", "N 0.96 1.02 -4.28", "N -1.15 -1.09 -4.28"]}, "run_times": ["r²SCAN relaxation in VASP, 2 runs (200 atoms): 3,911 to 8,617 s each on 32 vCPUs (AMD EPYC).", "single points of a free atom or molecule in VASP, in several spin states (r²SCAN) (1 atoms): 32 s on 16 vCPUs (AMD EPYC).", "a leg of a r²SCAN trajectory in VASP, 9 runs (201 atoms): 11,498 to 12,788 s each on 32 vCPUs (AMD EPYC, Intel Xeon).", "single points in VASP (r²SCAN, r²SCAN+rVV10, PBEsol, RPBE), 2 runs (200 to 201 atoms): 2,329 to 3,157 s each on 32 vCPUs (AMD EPYC).", "single points of a free atom or molecule in VASP, in several spin states (r²SCAN, r²SCAN+rVV10, PBEsol, RPBE) (1 atoms): 54 s on 16 vCPUs (AMD EPYC).", "r²SCAN single point in VASP, with Bader's charges by critic2 (200 atoms): 1,158 s on 32 vCPUs (AMD EPYC)."]}